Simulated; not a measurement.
{"material": "P6₃mc InN(0001)A on Pnma Cd₂GeAs₄(100)", "family": "junctions of semiconductors and insulators", "design": {"substrate": "Cd2GeAs4", "film": "InN", "fit": 1}, "method": "One abrupt interface between two stoichiometric slabs in vacuum, at 0 K, with the film strained to the substrate. Indices are on the axes of each space group's standard setting. Each crystal was relaxed beforehand in r²SCAN+rVV10 in VASP. The learned potential PET-MAD ranked its faces and endings, and with D3 chose the arrangement, and but for magnetic metals and some other magnets set the film's thinning and inner displacements and each slab's far face, which DFT holds as they are. r²SCAN+rVV10 in our DFT code (PAW, 480 eV, dipole correction) relaxed up to 6 Å on each side of the interface, and the same atoms of each slab alone, for up to three pairs of endings. The values are those of the pair with the highest work of separation less the cost of its two cuts, which is the potential's less what the bare slabs gain in DFT. Band edges are those of the unstrained bulk crystals in HSE06, plus any spin–orbit shift, lined up by the atoms' potentials in each slab's middle, and followed to the interface along any field there. The spin–orbit shifts of InN are HSE06's own, on that build. They're how far the whole zone's edges move, against the mean potential, when the coupling is turned on. The spin–orbit shifts of Cd₂GeAs₄ are from r²SCAN in VASP. A bare slab's levels follow its field only until a band edge reaches the Fermi level, but the dipole follows it all the way, as the joined cell's levels do.", "check_against_measurements": {"summary": "The valence offsets were compared with published measurements on 103 pairs, whatever face was measured, and the conduction offsets on 40, many of them derived from measured gaps. They were 0.91 and 0.93 eV off (root mean square). Half of the valence offsets were within 0.38 eV, but 19 missed by over 1 eV, and the worst by 3.9 eV. Sorted afterwards, those with a face that is said to be made neutral by a partly filled plane, or with a warning of a field, did no better than predicting no change, and those with a gap of over 6 eV were about 1.2 eV off. The work and the dipole are unchecked. About a fifth of the library was added after this comparison: most of its magnets, ordered alloys and semimetals, every crystal of over 24 atoms, and those with Pr, Nd or a noble gas.", "properties": {"valence offset": {"bar": "missed, with a mean error in a change of 0.92 eV, against a bar of 0.35 and 1.76 for predicting no change", "least_change_taken_as_resolved": "0.95 eV"}, "conduction offset": {"bar": "missed, with a mean error in a change of 0.70 eV, against a bar of 0.35 and 1.42 for predicting no change", "least_change_taken_as_resolved": "0.95 eV"}}}, "warnings": ["Only those faces of Cd₂GeAs₄ that have small cells were tried, so it may have one of lower energy.", "Nothing tests how far the two crystals would react in time, or whether this interface could be grown. Other faces, endings or oxygen contents can give very different values."], "caution": "Some of these results are doubtful; see the notes after them.", "substrate": {"formula": "Cd2GeAs4", "space_group": "Pnma", "lattice_lengths_A": [7.23, 7.416, 12.73], "face": "(100)", "cells_in_the_ending": 1, "outer_planes_before_relaxing": "Cd₂GeAs₂, As₂ at 0.5 Å, GeAs₂ at 1.2 Å, Cd₂As₂ at 1.5 Å", "on_the_relaxed_bare_face": "each element's outermost atom lies at a depth of 0.0 Å for As, 0.3 Å for Ge and 1.0 Å for Cd", "hse06_gap_eV": 0.73, "r2scan_rvv10_gap_without_spin_orbit_coupling_eV": 0.57, "spin_orbit_coupling_included": true, "bare_ionisation_energy_eV": 5.1, "bare_electron_affinity_eV": 4.37}, "film": {"formula": "InN", "space_group": "P6_3mc", "lattice_lengths_A": [3.54, 3.54, 5.723], "face": "(0001)A", "cells_in_the_ending": 4, "outer_planes_before_relaxing": "N, In₄ at 2.2 Å, N₄ at 2.9 Å", "on_the_relaxed_bare_face": "each element's outermost atom lies at a depth of 0.0 Å for N and 1.1 Å for In", "note": "The lattice lengths are the unstrained crystal's, and the bare levels the strained film's.", "hse06_gap_eV": 0.68, "r2scan_rvv10_gap_without_spin_orbit_coupling_eV": 0.04, "spin_orbit_coupling_included": true, "bare_ionisation_energy_eV": null, "bare_electron_affinity_eV": null}, "fit": "8 cells of InN(0001)A on 1 of Cd₂GeAs₄(100), with [11-20] along [010], in 94.4 Å² and 226 atoms; the film is strained by +4.7% and +3.8% in the plane and −3.6% along its normal", "values": {"valence_offset_eV": -1.04, "conduction_offset_eV": -1.09, "work_of_separation_J_per_m2": 1.66, "shortest_distance_across_A": 1.78, "interface_dipole_eV": 0.03, "alignment": "a broken gap (type III), with the lower conduction edge in InN and the higher valence edge in Cd₂GeAs₄"}, "standard_errors": {"work_of_separation_J_per_m2": 0.08, "valence_offset_eV": 0.28, "conduction_offset_eV": 0.28, "interface_dipole_eV": 0.56, "shortest_distance_across_A": 0.06}, "definitions": {"valence_offset_eV": "The film's valence edge less the substrate's.", "conduction_offset_eV": "The film's conduction edge less the substrate's.", "work_of_separation_J_per_m2": "The energy to part the interface into two relaxed slabs, with the film still strained.", "shortest_distance_across_A": "The shortest distance between an atom of the substrate and one of the film.", "interface_dipole_eV": "How far joining raises the film's levels against the substrate's, from where a common vacuum level puts them.", "standard_errors": "Rough allowances for tied endings, a field in a slab, charge in r²SCAN's bands or a semimetal's gap on the k-mesh. They aren't statistical, and leave out the method's own error."}, "search": ["the learned potential PET-MAD, with D3's dispersion, relaxed 32 placings of 2 pairs of endings, and has a work of separation of 1.57 J/m² for this one", "Cd₂GeAs₄ ends, before relaxing and in one cell of its face, in Cd₂GeAs₂, As₂ at 0.5 Å, GeAs₂ at 1.2 Å, Cd₂As₂ at 1.5 Å", "InN(0001)A is made neutral by a partly filled outer plane, and ends, before relaxing and in 4 cells of its face, in N, In₄ at 2.2 Å, N₄ at 2.9 Å"], "other_endings": ["in the same DFT with InN ending in In₃, N₄ at 0.7 Å, In₄ at 2.9 Å, which ranks 0.04 J/m² behind: valence offset −1.43 eV, conduction offset −1.48 eV, dipole −1.02 eV and work of separation 1.81 J/m², with N–Ge nearest across (its joined cell's furthest atom, of Cd, moved 2.70 Å; less sure, for a field in a slab, charge in r²SCAN's own bands, states deep in a bare slab's gap, a rearranged joined cell and the start of a reaction or of mixing)", "another pair of endings ties with the first, in this ranking or in the potential's alone, so its values could have come first"], "bonding": "shortest distance across 1.78 Å (N–Ge, the film's atom first); contacts within 1.17 times their covalent radii and 0.7 Å of both atoms' shortest: N–Ge 1.1 per nm² at 1.78 Å, N–As 1.1 per nm² at 1.85 Å, N–Cd 2.1 per nm² at 2.26 Å, In–As 3.2 per nm² at 2.87–3.02 Å, In–Cd 1.1 per nm² at 3.28 Å", "structure": {"cell_A": [[7.416, 0.0, 0.0], [0.0, 12.73, 0.0], [0.0, 0.0, 60.48]], "symbols": "As As Cd Cd Ge As As As As Ge Cd Cd As As As As Cd Cd Ge As As As As Ge Cd Cd As As As As Cd Cd Ge As As As As Ge Cd Cd As As As As Cd Cd Ge As As As As Ge Cd Cd As As As As Cd Cd Ge As As As As Ge Cd Cd As As As As Cd Cd Ge As As As As Ge Cd Cd As As As As Cd Cd Ge As As As As Ge Cd Cd As As N N N In In In In N N N N In In In In N N N N In In In In N N N N In In In In N N N N In In In In N N N N In In In In N N N N In In In In N N N N In In In In N N N N In In In In N N N N In In In In N N N N In In In In N N N N In In In In N N N N In In In In N N N N In In In In N N N N In In In In N N N N In In In In N", "substrate_atoms": 98, "positions_from_the_learned_potential_A": [[1.86, 5.37, 7.73], [1.85, 12.38, 7.44], [0.33, 1.64, 8.34], [3.38, 1.64, 8.35], [5.56, 5.44, 7.61], [3.79, 8.62, 8.05], [7.34, 8.62, 8.05], [3.71, 4.21, 8.81], [7.41, 4.22, 8.81], [1.86, 7.5, 9.02], [0.1, 11.1, 9.08], [3.6, 11.1, 9.09], [5.57, 0.37, 9.22], [5.56, 7.47, 9.24], [1.85, 0.99, 11.3], [1.86, 6.88, 11.4], [0.18, 4.73, 11.39], [3.53, 4.73, 11.39], [5.56, 1.03, 11.52], [3.79, 10.51, 11.75], [7.33, 10.51, 11.76], [3.61, 2.23, 12.42], [0.1, 2.23, 12.42], [1.85, 11.68, 12.67], [7.23, 8.02, 12.76], [3.9, 8.02, 12.76], [5.56, 5.85, 12.77], [5.56, 11.75, 12.92], [1.85, 5.38, 14.88], [1.85, 12.22, 15.03], [0.19, 1.66, 15.04], [3.52, 1.66, 15.04], [5.56, 5.31, 15.13], [3.81, 8.59, 15.38], [7.32, 8.59, 15.38], [3.61, 4.14, 16.03], [0.1, 4.14, 16.03], [1.85, 7.42, 16.28], [7.23, 11.07, 16.37], [3.9, 11.07, 16.37], [5.56, 0.51, 16.38], [5.56, 7.35, 16.53], [1.85, 0.98, 18.49], [1.85, 6.88, 18.65], [0.19, 4.71, 18.66], [3.52, 4.71, 18.66], [5.56, 1.05, 18.75], [3.81, 10.5, 19.0], [7.32, 10.5, 19.0], [3.61, 2.23, 19.65], [0.1, 2.23, 19.65], [1.85, 11.68, 19.9], [7.23, 8.02, 19.99], [3.9, 8.02, 19.99], [5.56, 5.85, 20.0], [5.56, 11.75, 20.15], [1.85, 5.38, 22.11], [1.85, 12.22, 22.26], [0.19, 1.66, 22.27], [3.52, 1.66, 22.27], [5.56, 5.31, 22.36], [3.81, 8.59, 22.61], [7.32, 8.59, 22.61], [3.61, 4.14, 23.26], [0.1, 4.14, 23.26], [1.85, 7.42, 23.51], [7.23, 11.07, 23.6], [3.9, 11.07, 23.6], [5.56, 0.51, 23.61], [5.56, 7.35, 23.76], [1.85, 0.98, 25.72], [1.85, 6.88, 25.88], [0.19, 4.71, 25.89], [3.52, 4.71, 25.89], [5.56, 1.05, 25.98], [3.81, 10.5, 26.23], [7.32, 10.5, 26.23], [3.63, 2.22, 26.91], [0.07, 2.22, 26.9], [1.85, 11.71, 27.08], [7.17, 7.98, 27.06], [3.96, 7.98, 27.06], [5.57, 5.78, 27.23], [5.56, 11.75, 27.38], [1.85, 4.93, 29.12], [1.85, 12.5, 29.41], [7.24, 1.66, 29.54], [3.86, 1.66, 29.55], [5.56, 5.19, 29.61], [3.71, 8.33, 29.66], [7.41, 8.35, 29.67], [3.62, 4.08, 30.59], [0.08, 4.07, 30.59], [1.84, 6.97, 30.42], [0.1, 10.8, 30.31], [3.65, 10.8, 30.2], [5.54, 12.12, 31.4], [5.56, 7.33, 30.86], [0.01, 5.16, 53.04], [1.84, 2.03, 53.03], [3.66, 5.16, 53.03], [3.46, 0.81, 52.6], [1.84, 4.12, 52.63], [0.22, 0.81, 52.6], [5.55, 4.38, 52.6], [3.72, 0.96, 50.46], [1.84, 4.12, 50.42], [7.38, 0.95, 50.45], [5.55, 4.09, 50.46], [0.01, 5.16, 49.9], [1.84, 2.03, 49.9], [3.67, 5.16, 49.9], [5.55, 1.99, 49.86], [7.41, 5.17, 47.72], [1.84, 1.99, 47.72], [3.7, 5.17, 47.72], [5.55, 1.99, 47.72], [3.7, 0.94, 47.14], [1.84, 4.12, 47.14], [7.4, 0.94, 47.14], [5.55, 4.12, 47.14], [3.7, 0.94, 44.96], [1.84, 4.12, 44.96], [7.41, 0.94, 44.96], [5.55, 4.12, 44.96], [7.41, 5.17, 44.38], [1.84, 1.99, 44.38], [3.7, 5.17, 44.38], [5.55, 1.99, 44.38], [7.41, 5.17, 42.2], [1.84, 1.99, 42.2], [3.7, 5.17, 42.2], [5.55, 1.99, 42.2], [3.7, 0.94, 41.62], [1.84, 4.12, 41.62], [7.4, 0.94, 41.62], [5.55, 4.12, 41.62], [3.7, 0.94, 39.44], [1.84, 4.12, 39.44], [7.41, 0.94, 39.44], [5.55, 4.12, 39.44], [7.41, 5.17, 38.87], [1.84, 1.99, 38.87], [3.7, 5.17, 38.87], [5.55, 1.99, 38.87], [7.39, 5.14, 36.69], [1.84, 1.99, 36.61], [3.72, 5.14, 36.69], [5.55, 2.04, 36.67], [3.74, 0.96, 36.15], [1.84, 4.17, 36.16], [7.36, 0.96, 36.15], [5.55, 4.14, 35.96], [3.73, 0.98, 33.92], [1.85, 4.12, 33.97], [7.39, 0.98, 33.92], [5.55, 4.2, 33.71], [0.14, 5.29, 33.19], [1.85, 2.01, 33.75], [3.55, 5.29, 33.18], [5.55, 2.06, 33.12], [5.55, 1.19, 30.98], [3.72, 11.52, 53.04], [5.55, 8.39, 53.03], [7.37, 11.52, 53.03], [7.17, 7.17, 52.6], [5.55, 10.49, 52.63], [3.93, 7.17, 52.6], [1.84, 10.75, 52.6], [0.01, 7.32, 50.46], [5.55, 10.49, 50.42], [3.67, 7.32, 50.45], [1.84, 10.46, 50.46], [3.72, 11.53, 49.9], [5.55, 8.39, 49.9], [7.38, 11.52, 49.9], [1.84, 8.36, 49.86], [3.7, 11.54, 47.72], [5.55, 8.36, 47.72], [7.41, 11.54, 47.72], [1.84, 8.36, 47.72], [7.4, 7.3, 47.14], [5.55, 10.48, 47.14], [3.7, 7.3, 47.14], [1.84, 10.48, 47.14], [7.41, 7.3, 44.96], [5.55, 10.48, 44.96], [3.7, 7.3, 44.96], [1.84, 10.48, 44.96], [3.7, 11.54, 44.38], [5.55, 8.36, 44.38], [7.41, 11.54, 44.38], [1.84, 8.36, 44.38], [3.7, 11.54, 42.2], [5.55, 8.36, 42.2], [7.41, 11.54, 42.2], [1.84, 8.36, 42.2], [7.4, 7.3, 41.62], [5.55, 10.48, 41.62], [3.7, 7.3, 41.62], [1.84, 10.48, 41.62], [7.41, 7.3, 39.44], [5.55, 10.48, 39.44], [3.7, 7.3, 39.44], [1.84, 10.48, 39.44], [3.7, 11.54, 38.87], [5.55, 8.36, 38.87], [7.41, 11.54, 38.87], [1.84, 8.36, 38.87], [3.69, 11.55, 36.65], [5.55, 8.35, 36.71], [0.0, 11.55, 36.65], [1.84, 8.37, 36.68], [7.41, 7.27, 36.24], [5.55, 10.47, 36.25], [3.7, 7.27, 36.24], [1.85, 10.48, 36.12], [7.36, 7.31, 34.1], [5.56, 10.41, 34.09], [3.75, 7.31, 34.1], [1.85, 10.46, 33.83], [3.76, 11.55, 33.48], [5.56, 8.3, 33.7], [7.35, 11.55, 33.49], [1.85, 8.24, 33.5], [1.85, 6.55, 32.14]], "relaxed_positions_A": [[1.86, 5.37, 7.73], [1.85, 12.38, 7.44], [0.33, 1.64, 8.34], [3.38, 1.64, 8.35], [5.56, 5.44, 7.61], [3.79, 8.62, 8.05], [7.34, 8.62, 8.05], [3.71, 4.21, 8.81], [7.41, 4.22, 8.81], [1.86, 7.5, 9.02], [0.1, 11.1, 9.08], [3.6, 11.1, 9.09], [5.57, 0.37, 9.22], [5.56, 7.47, 9.24], [1.85, 0.99, 11.3], [1.86, 6.88, 11.4], [0.18, 4.73, 11.39], [3.53, 4.73, 11.39], [5.56, 1.03, 11.52], [3.79, 10.51, 11.75], [7.33, 10.51, 11.76], [3.61, 2.23, 12.42], [0.1, 2.23, 12.42], [1.85, 11.68, 12.67], [7.23, 8.02, 12.76], [3.9, 8.02, 12.76], [5.56, 5.85, 12.77], [5.56, 11.75, 12.92], [1.85, 5.38, 14.88], [1.85, 12.22, 15.03], [0.19, 1.66, 15.04], [3.52, 1.66, 15.04], [5.56, 5.31, 15.13], [3.81, 8.59, 15.38], [7.32, 8.59, 15.38], [3.61, 4.14, 16.03], [0.1, 4.14, 16.03], [1.85, 7.42, 16.28], [7.23, 11.07, 16.37], [3.9, 11.07, 16.37], [5.56, 0.51, 16.38], [5.56, 7.35, 16.53], [1.85, 0.98, 18.49], [1.85, 6.88, 18.65], [0.19, 4.71, 18.66], [3.52, 4.71, 18.66], [5.56, 1.05, 18.75], [3.81, 10.5, 19.0], [7.32, 10.5, 19.0], [3.61, 2.23, 19.65], [0.1, 2.23, 19.65], [1.85, 11.68, 19.9], [7.23, 8.02, 19.99], [3.9, 8.02, 19.99], [5.56, 5.85, 20.0], [5.56, 11.75, 20.15], [1.85, 5.38, 22.11], [1.85, 12.22, 22.26], [0.19, 1.66, 22.27], [3.52, 1.66, 22.27], [5.56, 5.31, 22.36], [3.81, 8.59, 22.61], [7.32, 8.59, 22.61], [3.61, 4.14, 23.26], [0.1, 4.14, 23.26], [1.85, 7.42, 23.51], [7.23, 11.07, 23.6], [3.9, 11.07, 23.6], [5.56, 0.51, 23.61], [5.56, 7.35, 23.76], [1.85, 0.98, 25.72], [1.85, 6.88, 25.88], [0.19, 4.71, 25.89], [3.52, 4.71, 25.89], [5.56, 1.05, 25.98], [3.81, 10.5, 26.23], [7.32, 10.5, 26.23], [3.62, 2.21, 26.91], [0.09, 2.21, 26.9], [1.85, 11.7, 27.12], [7.14, 7.98, 27.04], [3.98, 7.97, 27.03], [5.56, 5.75, 27.26], [5.56, 11.75, 27.37], [1.85, 4.93, 29.13], [1.85, 12.5, 29.46], [7.24, 1.64, 29.55], [3.87, 1.65, 29.56], [5.56, 5.15, 29.62], [3.72, 8.32, 29.65], [7.4, 8.34, 29.66], [3.6, 4.06, 30.61], [0.1, 4.06, 30.61], [1.85, 6.97, 30.44], [0.08, 10.79, 30.31], [3.67, 10.79, 30.23], [5.55, 12.12, 31.41], [5.56, 7.31, 30.85], [0.02, 5.16, 53.07], [1.84, 2.03, 53.06], [3.67, 5.16, 53.06], [3.47, 0.8, 52.63], [1.84, 4.12, 52.67], [0.22, 0.81, 52.63], [5.55, 4.38, 52.63], [3.72, 0.95, 50.49], [1.85, 4.12, 50.45], [7.38, 0.95, 50.48], [5.55, 4.09, 50.49], [0.02, 5.16, 49.93], [1.85, 2.02, 49.93], [3.67, 5.16, 49.93], [5.55, 1.99, 49.89], [7.41, 5.17, 47.75], [1.85, 1.99, 47.75], [3.7, 5.17, 47.75], [5.55, 1.99, 47.75], [3.7, 0.94, 47.17], [1.85, 4.12, 47.17], [7.41, 0.94, 47.17], [5.55, 4.12, 47.17], [3.7, 0.94, 44.99], [1.85, 4.12, 44.99], [7.41, 0.94, 44.99], [5.55, 4.12, 44.99], [7.41, 5.17, 44.41], [1.85, 1.99, 44.41], [3.7, 5.17, 44.41], [5.56, 1.99, 44.41], [7.41, 5.17, 42.23], [1.85, 1.99, 42.23], [3.7, 5.17, 42.23], [5.55, 1.99, 42.23], [3.7, 0.94, 41.65], [1.85, 4.12, 41.65], [7.41, 0.94, 41.65], [5.55, 4.12, 41.65], [3.7, 0.94, 39.47], [1.85, 4.12, 39.47], [7.41, 0.94, 39.47], [5.55, 4.12, 39.47], [7.41, 5.17, 38.9], [1.85, 1.99, 38.9], [3.7, 5.17, 38.9], [5.56, 1.99, 38.9], [7.39, 5.14, 36.71], [1.85, 1.99, 36.66], [3.72, 5.14, 36.71], [5.56, 2.03, 36.69], [3.74, 0.97, 36.16], [1.85, 4.16, 36.17], [7.37, 0.96, 36.16], [5.55, 4.14, 35.97], [3.73, 0.98, 33.93], [1.85, 4.11, 33.98], [7.38, 0.98, 33.93], [5.56, 4.19, 33.73], [0.14, 5.29, 33.2], [1.85, 2.01, 33.7], [3.55, 5.29, 33.2], [5.56, 2.05, 33.12], [5.56, 1.19, 30.99], [3.73, 11.52, 53.07], [5.55, 8.39, 53.06], [7.38, 11.52, 53.06], [7.17, 7.17, 52.63], [5.55, 10.49, 52.67], [3.93, 7.17, 52.63], [1.84, 10.75, 52.63], [0.02, 7.32, 50.49], [5.55, 10.49, 50.45], [3.67, 7.32, 50.48], [1.84, 10.46, 50.49], [3.73, 11.53, 49.93], [5.55, 8.39, 49.93], [7.38, 11.52, 49.93], [1.85, 8.36, 49.89], [3.7, 11.54, 47.75], [5.55, 8.35, 47.75], [7.41, 11.54, 47.75], [1.85, 8.35, 47.75], [7.41, 7.3, 47.17], [5.55, 10.48, 47.17], [3.7, 7.3, 47.17], [1.85, 10.48, 47.17], [7.41, 7.3, 44.99], [5.55, 10.48, 44.99], [3.7, 7.3, 44.99], [1.85, 10.48, 44.99], [3.7, 11.54, 44.41], [5.56, 8.36, 44.41], [7.41, 11.54, 44.41], [1.85, 8.36, 44.41], [3.7, 11.54, 42.23], [5.55, 8.35, 42.23], [7.41, 11.54, 42.23], [1.85, 8.35, 42.23], [7.41, 7.3, 41.65], [5.55, 10.48, 41.65], [3.7, 7.3, 41.65], [1.85, 10.48, 41.65], [7.41, 7.3, 39.47], [5.55, 10.48, 39.47], [3.7, 7.3, 39.47], [1.85, 10.48, 39.47], [3.7, 11.54, 38.9], [5.56, 8.36, 38.9], [7.41, 11.54, 38.9], [1.85, 8.36, 38.9], [3.69, 11.55, 36.68], [5.56, 8.34, 36.74], [0.01, 11.55, 36.68], [1.85, 8.36, 36.71], [7.41, 7.27, 36.26], [5.56, 10.47, 36.26], [3.7, 7.27, 36.25], [1.85, 10.48, 36.13], [7.37, 7.3, 34.11], [5.56, 10.41, 34.09], [3.75, 7.3, 34.11], [1.85, 10.46, 33.85], [3.76, 11.55, 33.5], [5.56, 8.3, 33.7], [7.35, 11.55, 33.5], [1.85, 8.24, 33.51], [1.85, 6.55, 32.17]], "largest_force_eV_per_A": 0.028}, "notes_on_the_results": {"warnings": ["The slab of Cd₂GeAs₄ carries a field, by which its levels are put 0.37 eV lower at the interface than in its middle. The values are less sure for that.", "Alone, the slab of Cd₂GeAs₄ has states deep in its gap, as a face that isn't fully reconstructed does. Its bare levels, the dipole and the work may therefore be far from a real surface's, and so may the line-up where the crystals hardly bond.", "The slab of InN carries a field, by which its levels are put 0.43 eV lower at the interface than in its middle. The values are less sure for that.", "Alone, the slab of InN has states deep in its gap, as a face that isn't fully reconstructed does. Its bare levels, the dipole and the work may therefore be far from a real surface's, and so may the line-up where the crystals hardly bond.", "r²SCAN all but closes InN's gap, so its edges are less sure.", "In r²SCAN's narrower gaps the two crystals' bands overlap, so charge that passes between them may make the offsets too small.", "The joined cell has rearranged, moving an atom of As in Cd₂GeAs₄ by 1.3 Å and an atom of N in InN by 2.0 Å, and another search could end elsewhere.", "Alone, the slab of InN has rearranged, moving an atom of N by 2.3 Å. Its bare levels are that slab's, and the work is measured against it.", "The comparison with measurements had no search of the whole zone, and took every spin–orbit shift from r²SCAN, so it doesn't test how the edges of Cd₂GeAs₄ and InN are found here."], "why_null": "Values of bare_ionisation_energy_eV and bare_electron_affinity_eV that aren't known to be sound are left out."}, "run_times": ["structure search with the learned potential PET-MAD and D3 (226 atoms): 908 s on 16 vCPUs (AMD EPYC).", "r²SCAN+rVV10 potentials and edges of a bulk crystal in our DFT code, 2 runs (4 to 28 atoms): 4 to 20 s each on 16 vCPUs (AMD EPYC).", "HSE06 band edges of a bulk crystal in our DFT code (28 atoms): 53 s on 60 vCPUs (AMD EPYC).", "HSE06 band edges of a bulk crystal in our DFT code (4 atoms): 6 s on 16 vCPUs (AMD EPYC).", "r²SCAN+rVV10 relaxation of a slab in our DFT code, 5 runs (98 to 226 atoms): 208 to 1,380 s each on 16 vCPUs (Intel Xeon).", "r²SCAN+rVV10 single point of a slab in our DFT code, 2 runs (226 atoms): 339 to 359 s each on 60 vCPUs (Intel Xeon).", "r²SCAN+rVV10 single point of a slab in our DFT code, 3 runs (98 to 128 atoms): 123 to 176 s each on 16 vCPUs (Intel Xeon).", "HSE06 band edges of Cd₂GeAs₄, at listed points and over the zone, in our DFT code (28 atoms): 30 s on 16 vCPUs (AMD EPYC).", "HSE06 band edges of InN, at listed points and over the zone, in our DFT code (4 atoms): 10 s on 16 vCPUs (AMD EPYC).", "HSE06 band edges of InN over the zone, without and with spin–orbit coupling, each started from r²SCAN, in our DFT code (4 atoms): 100 s on 16 vCPUs (Intel Xeon)."]}